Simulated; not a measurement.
{"formula": "La5AuSn3", "space_group": "P6_3/mcm", "property": "magnetic ground state among collinear orders", "method": {"name": "r²SCAN", "program": "dft", "known_error": "On metals with no moment on V to Ni or in an f shell in our tests, it told rightly whether a magnet has a net moment or is an antiferromagnet in 4 of 7, gave moments to 7 of 18 that have no magnetic order, and made weak magnets' moments several times too large. Its competing phases and elements may have used any of our builds. Put on one zero, their energies agreed within 0.13 meV per atom in nine of ten, but about one magnetic run in fifty ended in another state."}, "notes": ["The moments are spins alone, and a site's is that within a sphere whose radius is about 0.4 of its atom's shortest bond.", "A label such as La1 counts that element's sites, in the structure's order.", "The values with spin–orbit coupling rest on a further run, with no atom moved and the spins started along c. All the others leave it out.", "The polarisation is averaged over about 0.1 eV.", "r²SCAN can give a metal moments that are too large, or that the real one lacks, and can choose the wrong order."], "caution": "Some of these results are doubtful; see the notes after them.", "structure": {"cell": {"a": 9.733, "c": 7.007}, "sites": [["La", "4d", "1/3", "2/3", 0], ["La", "6g", 0.2682, 0, 0.25], ["Au", "2b", 0, 0, 0], ["Sn", "6g", 0.617, 0, 0.25]], "relaxed_in": "r²SCAN", "starting_structure": "a guess, made by putting other elements into another crystal's structure, and relaxing or resizing it with learned potentials"}, "values": {"magnetic_order": "ferromagnetic", "kind_of_order_is_decided_in_this_method": true, "net_moment_μB_per_formula_unit": 1.89, "magnetisation_T": 0.077, "site_moments_μB": {"La1": 0.33, "La2": 0.1, "Sn": -0.06}, "spin_polarisation_at_fermi_level_percent": 68, "with_spin_orbit": {"sizes_of_spin_moments_μB": {"La": {"from": 0.09, "to": 0.3}}, "net_spin_moment_μB_per_formula_unit": 1.66}, "without_it_on_the_same_k_points": {"sizes_of_spin_moments_μB": {"La": {"from": 0.1, "to": 0.31}}, "net_spin_moment_μB_per_formula_unit": 1.78}, "list_of_orders": [{"order": "parallel spins", "energy_meV_per_magnetic_atom": 0}, {"order": "spins opposed in none of the La1–La1 pairs at 3.50 Å and 1/3 at 5.62 Å", "energy_meV_per_magnetic_atom": 14.8}, {"order": "spins opposed in half of the La1–La1 pairs at 3.50 Å and none at 5.62 Å (0.2 μB on La)", "energy_meV_per_magnetic_atom": 23}, {"order": "spins opposed in none of the La1–La1 pairs at 3.50 Å and 2/3 at 5.62 Å (0.2 μB on La)", "energy_meV_per_magnetic_atom": 32}]}, "ground_state": {"method": "r²SCAN", "program": "dft", "energy_above_hull_meV_per_atom": 38}, "notes_on_the_results": {"notes": ["By their coarse meshes of k-points, the list's energies can be several meV off.", "This is the lowest state found from 13 collinear starts. The list's distances and energies, per magnetic atom, are from rougher runs with fewer k-points, on the structure relaxed from parallel spins. With the full k-points, and relaxed only where that promised a gain, the best other state lies 14.2 meV per magnetic atom higher. The list leaves out the state without moments, which lies at +38. The atoms that count as magnetic here are 2/5 of the La."]}}